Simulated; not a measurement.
{"property": "how strain changes a point defect's energies", "host": "In0.5Ga0.5As ordered in (001) planes", "formula": "InGaAs2", "defect": "Ru on a site of Ga", "symbol": "Ru_Ga", "method": "Plane-wave PAW DFT, in a supercell of 256 sites with one k-point away from Γ, Gaussian smearing of 0.01 eV and no symmetry, at 0 K and without vibrations, dispersion or spin–orbit coupling. Each charge starts from its own lowest site, structure and spin, which a search of many sites, rebonded shapes and random moves had found in r²SCAN and HSE06, without strain. HSE06 relaxed the atoms to 0.005 eV/Å without strain, and to 0.01 at each strain of the series. DD-r²SCAN and r²SCAN each moved the atoms again, without strain. Each method has its own lattice and elastic constants, and its cutoff's middle is 390 eV in HSE06, 450 eV in DD-r²SCAN and 450 eV in r²SCAN. DD-r²SCAN is a dielectric-dependent global hybrid on r²SCAN, whose 8.0% of exact exchange is the inverse of r²SCAN's optical permittivity. Each relaxed cell was searched for lower electronic states, with an open shell's net spin held. A strained one starts from the unstrained structure and magnetic order, so another form may come lower under strain. Dipoles come from the stress less the perfect supercell's, averaged over the defect's own symmetry. Charged formation energies have Kumagai and Oba's correction, with r²SCAN's static permittivity and its slope in the strain. Their dipoles take the band edge's own slope, in place of the program's estimated offset.", "known_error": "Against measurements, and as a share of their mean size, HSE06 missed the volumes of 12 dopants in Si, Ge, GaAs and diamond by 20% on average, the pressure shifts of 16 levels in Si, Ge, GaAs and InP by 19%, and the traceless dipoles of 6 defects in Si and diamond by 26%, with every clear sign right. Most of those levels' shifts are largely the band's own. No other host was checked, and so no oxide or nitride.", "definitions": "Strain and stress are positive in tension. The conventional cell's a lies along x and its b in the plane of x and y, and tensors are listed as xx, yy, zz, yz, xz and xy. The elastic dipole is minus the formation energy's slope in the strain, with the atoms' chemical potentials fixed. The relaxation volume is that energy's slope in the pressure, where 1 Å³ is 6.24 meV/GPa. It's the crystal's change of volume at a fixed number of sites. An atom's listed neighbours are only its nearest, and may leave out bonds that are over about a tenth longer. This ordered cell's [1 0 0] is zinc blende's [1 1 0]. A charged defect's values depend on where its electrons go, and have the Fermi level tied to the valence band's top unless they name the conduction band. Where a strain splits either edge, dipoles and slopes take its mean, while the series takes the highest valence state and the lowest conduction one. Under biaxial strain the crystal is a film on the named plane with a free face, and under uniaxial stress a bar along the named direction with free sides, both by linear elasticity. Slopes are for the printed orientation under each equivalent plane or direction. The series takes at each sign the one that lowers the energy most, as if the defect could turn. Each charge is oriented and turned by itself, so the difference of two charges' printed slopes needn't be a level's. The values hold only for the printed form and its copies under the host's symmetry. Any form on an unlike site or along an unlike bond wasn't strained, though it can lie close in energy and have slopes of the other sign.", "notes": [], "host_crystal": {"space_group": "P-4m2", "a_b_c_Å": {"HSE06": [4.16, 4.16, 5.926], "DD-r²SCAN": [4.144, 4.144, 5.91], "r²SCAN": [4.153, 4.153, 5.922]}, "volume_per_atom_Å3": {"HSE06": 25.64, "DD-r²SCAN": 25.38, "r²SCAN": 25.54}, "bulk_modulus_GPa": {"HSE06": 64, "DD-r²SCAN": 66, "r²SCAN": 64}, "elastic_constants_in_HSE06_GPa": {"C11": 119, "C12": 24, "C13": 47, "C33": 100, "C44": 47, "C66": 25}, "band_gap_eV": {"HSE06": 0.61, "DD-r²SCAN": 0.67, "r²SCAN": 0.3}, "gap_under_pressure_meV_per_GPa": {"HSE06": 103.9, "DD-r²SCAN": 99.5, "r²SCAN": 96.0}, "dipole_to_add_per_unit_charge_for_the_conduction_band_in_HSE06_eV": [5.9, 5.9, 8.3, 0.0, 0.0, 0.0]}, "states": [{"charge": 1, "net_spin_μB": 0, "structure_in_HSE06": {"point_group_within_0.04_Å": "-42m", "in_words": "One Ru has 4 As at 2.38 Å, and lies on a site of Ga, which in the perfect crystal has 4 neighbours at a mean 2.49 Å.", "nearest_atoms_Å": ["Ru 0.00 0.00 0.00", "As 1.99 0.00 -1.30", "As 0.00 -1.99 1.30", "As -1.99 0.00 -1.30", "As 0.00 1.99 1.30"]}, "Bader_charges_and_volumes_in_HSE06": "Ru +0.08 e and 21.9 Å³; the perfect host's As -0.83 e and 31.3 Å³; the perfect host's Ga +0.83 e and 17.1 Å³; the perfect host's In +0.84 e and 22.9 Å³", "elastic_dipole_eV": {"HSE06": [-0.8, -0.8, -3.0, 0.0, 0.0, 0.0], "DD-r²SCAN": [-0.5, -0.5, -2.8, 0.0, 0.0, 0.0], "r²SCAN": [-0.4, -0.4, -2.6, 0.0, 0.0, 0.0]}, "relaxation_volume_Å3": {"HSE06": -3.7, "DD-r²SCAN": -2.9, "r²SCAN": -2.8}, "relaxation_volume_with_the_Fermi_level_at_the_conduction_band_Å3": {"HSE06": 12.9, "DD-r²SCAN": 13.0, "r²SCAN": 12.6}, "slopes_of_the_formation_energy": {"meV_per_%_of_biaxial_strain": {"(0 0 1)": {"HSE06": -14, "DD-r²SCAN": -17, "r²SCAN": -16}}, "meV_per_%_of_strain_under_uniaxial_stress": {"[1 0 0], [0 1 0]": {"HSE06": -7, "DD-r²SCAN": -8, "r²SCAN": -8}}}}, {"charge": 0, "net_spin_μB": 1, "structure_in_HSE06": {"point_group_within_0.04_Å": "mm2", "in_words": "One Ru has 4 As at 2.40 to 2.41 Å, and lies on a site of Ga, which in the perfect crystal has 4 neighbours at a mean 2.49 Å. The largest moments, in μB, are 0.61 on Ru.", "nearest_atoms_Å": ["Ru 0.00 0.00 0.00", "As 1.95 0.00 -1.40", "As -1.95 0.00 -1.40", "As 0.00 -2.12 1.15", "As 0.00 2.12 1.15"]}, "Bader_charges_and_volumes_in_HSE06": "Ru +0.12 e and 22.3 Å³", "elastic_dipole_eV": {"HSE06": [-4.4, 2.1, -3.7, 0.0, 0.0, 0.0], "DD-r²SCAN": [-4.1, 2.4, -3.3, 0.0, 0.0, 0.0], "r²SCAN": [-4.0, 2.3, -3.1, 0.0, 0.0, 0.0]}, "relaxation_volume_Å3": {"HSE06": -4.9, "DD-r²SCAN": -4.0, "r²SCAN": -3.9}, "slopes_of_the_formation_energy": {"meV_per_%_of_biaxial_strain": {"(0 0 1)": {"HSE06": -11, "DD-r²SCAN": -14, "r²SCAN": -12}}, "meV_per_%_of_strain_under_uniaxial_stress": {"[1 0 0]": {"HSE06": 27, "DD-r²SCAN": 26, "r²SCAN": 26}, "[0 1 0]": {"HSE06": -38, "DD-r²SCAN": -40, "r²SCAN": -38}}}}], "levels": [{"transition": "(+1/0)", "notes": ["In r²SCAN it lies outside the gap."], "above_the_valence_band_eV": {"HSE06": 0.52, "DD-r²SCAN": 0.55, "r²SCAN": 0.45}, "growth_of_its_distance_from_the_valence_band_meV_per_GPa": {"HSE06": -8, "DD-r²SCAN": -7, "r²SCAN": -7}, "growth_of_its_distance_from_the_conduction_band_meV_per_GPa": {"HSE06": 111, "DD-r²SCAN": 106, "r²SCAN": 103}}], "agreement_of_the_methods": "Each of the defect's volumes and slopes has 3 methods. Of the 10 that aren't close to zero, they agree on every sign, and their range is a median 15% of the largest size. They agree on the order of the charges' volumes.", "series_in_HSE06": {"hydrostatic_pressure": {"volume_change_%": [-1.5, 0.0, 1.5], "pressure_GPa": [1.0, 0.0, -0.92], "band_gap_eV": [0.708, 0.608, 0.509], "charge_+1": {"change_in_formation_energy_meV": [-22, 0, 22], "the_same_at_the_conduction_band_meV": [78, 0, -77], "mean_distance_from_Ru_to_its_4_nearest_As_Å": [2.37, 2.378, 2.385]}, "charge_0": {"change_in_formation_energy_meV": [-30, 0, 29], "mean_distance_from_Ru_to_its_4_nearest_As_Å": [2.395, 2.404, 2.412]}, "(+1/0)_above_the_valence_band_eV": [0.51, 0.518, 0.525], "notes": ["At +1.5%, (+1/0) lies in the conduction band, so the charge 0 isn't stable in the gap there, though the supercell holds it."]}, "biaxial_strain_on_(0 0 1)": {"strain_%": [-2.0, -1.0, 0.0, 1.0, 2.0], "stress_GPa": [-2.12, -1.02, 0.0, 0.96, 1.85], "volume_change_per_unit_strain": 1.05, "band_gap_eV": [0.675, 0.645, 0.608, 0.566, 0.484], "rise_of_the_valence_top_beyond_its_mean_slope_meV": [7, 2, 0, 1, 41], "what_spin–orbit_coupling_would_add_to_that_rise_meV": [1, 0, 0, 0, -10], "charge_+1": {"change_in_formation_energy_meV": [29, 14, 0, -13, 10], "the_same_at_the_conduction_band_meV": [96, 51, 0, -55, -114], "mean_distance_from_Ru_to_its_4_nearest_As_Å": [2.365, 2.371, 2.378, 2.384, 2.39]}, "charge_0": {"change_in_formation_energy_meV": [25, 12, 0, -11, -20], "mean_distance_from_Ru_to_its_4_nearest_As_Å": [2.389, 2.396, 2.404, 2.411, 2.419]}, "(+1/0)_above_the_valence_band_eV": [0.513, 0.516, 0.518, 0.52, 0.488], "notes": ["At +2%, (+1/0) lies in the conduction band, so the charge 0 isn't stable in the gap there, though the supercell holds it."]}, "uniaxial_stress_along_[1 0 0]_unless_another_is_named": {"strain_%": [-1.0, 0.0, 1.0], "stress_GPa": [-0.99, 0.0, 0.95], "volume_change_per_unit_strain": 0.52, "band_gap_eV": [0.587, 0.608, 0.552], "rise_of_the_valence_top_beyond_its_mean_slope_meV": [39, 0, 36], "what_spin–orbit_coupling_would_add_to_that_rise_meV": [-29, 0, -25], "charge_+1": {"change_in_formation_energy_meV": [45, 0, 28], "the_same_at_the_conduction_band_meV": [24, 0, -27], "mean_distance_from_Ru_to_its_4_nearest_As_Å": [2.375, 2.378, 2.381]}, "charge_0": {"direction": ["[1 0 0]", null, "[0 1 0]"], "change_in_formation_energy_meV": [-28, 0, -37], "mean_distance_from_Ru_to_its_4_nearest_As_Å": [2.401, 2.404, 2.408]}, "(+1/0)_above_the_valence_band_eV": [0.444, 0.518, 0.452]}}, "run_times": ["HSE06 relaxation and search for lower states of the perfect supercell, in the DFT code (256 atoms): 104 s on one H200.", "HSE06 relaxation and search for lower states, in the DFT code, 2 runs (256 atoms): 118 to 132 s each on one H200.", "HSE06 relaxations and searches for lower states under strain of the perfect supercell, in the DFT code, 4 runs (256 atoms): 194 to 353 s each on one H200.", "HSE06 relaxations and searches for lower states under strain, in the DFT code, 2 runs (256 atoms): 947 to 955 s each on one H200.", "DD-r²SCAN relaxation and search for lower states of the perfect supercell, in the DFT code (256 atoms): 133 s on one H200.", "DD-r²SCAN relaxation and search for lower states, in the DFT code, 2 runs (256 atoms): 159 to 188 s each on one H200.", "r²SCAN relaxation and search for lower states of the perfect supercell, in the DFT code (256 atoms): 312 s on 32 vCPUs (AMD EPYC).", "r²SCAN relaxation and search for lower states, in the DFT code, 2 runs (256 atoms): 542 to 1,151 s each on 32 vCPUs (AMD EPYC, Intel Xeon)."]}